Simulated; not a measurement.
{"series": "Single impacts of Kr at 25 eV on bare Si(100), with buckled dimers (p(2×2)), after adding 10.2 Cl per nm², along the normal", "what_changes": "the aim", "about": "These values are gathered from the members' own records, and the series may have further members that aren't given here. A pair of members is compared in the methods that have both. The methods disagree on it if two put it in opposite orders, each by more than any stated margin, and it's otherwise too close to tell if one is within that margin. Signs are counted likewise. A percentage is null where the mean size is within the margin. Agreement between methods doesn't show that they're right.", "quantities": [{"quantity": "the share of its energy that the projectile takes away, in %", "methods_and_checks": ["Each value is from one trajectory of a neutral atom into a slab at rest, by Born–Oppenheimer dynamics in VASP in the functional that is named. It hasn't been checked against measurements. The periodic cells are small, which can change what leaves and the damage. Such cells were tested against much larger ones with Ar, on a learned potential. Where either cell lost an atom off its top, both lost as many in about 70%. The counts of broken bonds differed by 28% of their mean. Bonds are judged by distance."], "members": [{"member": "a point 0.1 Å from the highest Si atom", "note": "In r²SCAN: The Kr is reflected, and keeps 0.90 eV (3.6% of its energy). Knocked off the top: SiCl₂. Once relaxed, atoms of the slab that have moved by over 1 Å: 1 Si and 5 Cl (the deepest began 2.3 Å beneath the host's top), of which 1 took a like atom's place. The furthest move is 3.00 Å. Bonds between its remaining atoms that are broken: 2 Si–Si and 1 Si–Cl. New ones: 3 Si–Cl and 1 Si–Si (2.05 to 2.44 Å). Its own record lists a doubt.", "r²SCAN": 3.6}, {"member": "point 1 of an evenly scattered sequence", "note": "In r²SCAN: The Kr is reflected, and keeps 2.03 eV (8.1% of its energy). Nothing else leaves within 589 fs. Once relaxed, atoms of the slab that have moved by over 1 Å: 1 Si and 6 Cl (the deepest began 3.0 Å beneath the host's top), of which 2 took a like atom's place (1 with no change of bonds, as when a group turns). The furthest move is 3.10 Å. Bonds between its remaining atoms that are broken: 3 Si–Cl and 2 Si–Si. New ones: 3 Si–Cl and 2 Si–Si (2.05 to 2.36 Å). Its own record lists a doubt.", "r²SCAN": 8.1}]}, {"quantity": "the projectile's greatest depth beneath the host's highest atom, in Å", "methods_and_checks": ["Each value is from one trajectory of a neutral atom into a slab at rest, by Born–Oppenheimer dynamics in VASP in the functional that is named. It hasn't been checked against measurements."], "members": [{"member": "a point 0.1 Å from the highest Si atom", "note": "Its own record lists a doubt.", "r²SCAN": -1.2}, {"member": "point 1 of an evenly scattered sequence", "note": "Its own record lists a doubt.", "r²SCAN": 3.56}]}, {"quantity": "the greatest kinetic energy of any of the slab's atoms, in eV", "methods_and_checks": ["Each value is from one trajectory of a neutral atom into a slab at rest, by Born–Oppenheimer dynamics in VASP in the functional that is named. It hasn't been checked against measurements."], "members": [{"member": "a point 0.1 Å from the highest Si atom", "note": "Its own record lists a doubt.", "r²SCAN": 3.51}, {"member": "point 1 of an evenly scattered sequence", "note": "Its own record lists a doubt.", "r²SCAN": 4.84}]}, {"quantity": "the potential energy at the step with the greatest force on the projectile, in eV", "methods_and_checks": ["Single points in VASP on structures from one r²SCAN trajectory for each member, counted from the slab at rest and the projectile far away. All the methods share those structures, and what an impact leaves is partly chance, so their agreement doesn't make a jump between members a trend. No such energy has been checked against a measurement."], "members": [{"member": "a point 0.1 Å from the highest Si atom", "note": "Its own record lists a doubt.", "r²SCAN": 12.06, "r²SCAN+rVV10": 11.89, "PBEsol": 11.13, "RPBE": 12.43}, {"member": "point 1 of an evenly scattered sequence", "note": "Its own record lists a doubt.", "r²SCAN": 4.69, "r²SCAN+rVV10": 4.52, "PBEsol": 4.24, "RPBE": 5.06}], "agreement": {"margin": 0.2, "all methods": {"on_each_member's_sign": {"agree": 2, "disagree": 0}, "on_each_pair's_order": {"agree": 1, "disagree": 0}}, "r²SCAN+rVV10 against r²SCAN": {"on_each_member's_sign": {"agree": 2, "disagree": 0}, "on_each_pair's_order": {"agree": 1, "disagree": 0}, "mean_difference": -0.17, "mean_absolute_difference_as_percent_of_the_mean_size": 2.0, "mean_absolute_difference_in_changes_between_members_as_percent_of_their_mean_size": 0.0}, "PBEsol against r²SCAN": {"on_each_member's_sign": {"agree": 2, "disagree": 0}, "on_each_pair's_order": {"agree": 1, "disagree": 0}, "mean_difference": -0.69, "mean_absolute_difference_as_percent_of_the_mean_size": 8.2, "mean_absolute_difference_in_changes_between_members_as_percent_of_their_mean_size": 6.5}, "RPBE against r²SCAN": {"on_each_member's_sign": {"agree": 2, "disagree": 0}, "on_each_pair's_order": {"agree": 1, "disagree": 0}, "mean_difference": 0.37, "mean_absolute_difference_as_percent_of_the_mean_size": 4.4, "mean_absolute_difference_in_changes_between_members_as_percent_of_their_mean_size": 0.0}}}, {"quantity": "the lasting energy of the relaxed slab and of all that left it, in eV", "methods_and_checks": ["Single points in VASP on structures from one r²SCAN trajectory for each member, counted from the slab at rest and the projectile far away. All the methods share those structures, and what an impact leaves is partly chance, so their agreement doesn't make a jump between members a trend. No such energy has been checked against a measurement. The periodic cells are small, which can change what leaves and the damage. Such cells were tested against much larger ones with Ar, on a learned potential. Where either cell lost an atom off its top, both lost as many in about 70%. The counts of broken bonds differed by 28% of their mean. Bonds are judged by distance."], "members": [{"member": "a point 0.1 Å from the highest Si atom", "note": "One k-point couples the damage to its periodic images, so each method's value includes +0.00 eV, by which a shifted 2×2 mesh changes r²SCAN's on the same structures. Its own record lists a doubt.", "r²SCAN": 3.84, "r²SCAN+rVV10": 4.14, "PBEsol": 3.79, "RPBE": 3.17}, {"member": "point 1 of an evenly scattered sequence", "note": "One k-point couples the damage to its periodic images, so each method's value includes +0.12 eV, by which a shifted 2×2 mesh changes r²SCAN's on the same structures. Its own record lists a doubt.", "r²SCAN": 3.05, "r²SCAN+rVV10": 3.01, "PBEsol": 2.84, "RPBE": 3.17}], "agreement": {"margin": 0.3, "all methods": {"on_each_member's_sign": {"agree": 2, "disagree": 0}, "on_each_pair's_order": {"agree": 0, "disagree": 0, "too_close_to_tell": 1}}, "r²SCAN+rVV10 against r²SCAN": {"on_each_member's_sign": {"agree": 2, "disagree": 0}, "on_each_pair's_order": {"agree": 1, "disagree": 0}, "mean_difference": 0.13, "mean_absolute_difference_as_percent_of_the_mean_size": 4.9, "mean_absolute_difference_in_changes_between_members_as_percent_of_their_mean_size": 43.0}, "PBEsol against r²SCAN": {"on_each_member's_sign": {"agree": 2, "disagree": 0}, "on_each_pair's_order": {"agree": 1, "disagree": 0}, "mean_difference": -0.13, "mean_absolute_difference_as_percent_of_the_mean_size": 3.8, "mean_absolute_difference_in_changes_between_members_as_percent_of_their_mean_size": 20.3}, "RPBE against r²SCAN": {"on_each_member's_sign": {"agree": 2, "disagree": 0}, "on_each_pair's_order": {"agree": 0, "disagree": 0, "too_close_to_tell": 1}, "mean_difference": -0.275, "mean_absolute_difference_as_percent_of_the_mean_size": 11.5, "mean_absolute_difference_in_changes_between_members_as_percent_of_their_mean_size": 100.0}}}]}